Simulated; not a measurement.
{"series": "Adsorption of NHx on Si(100)-(2×1), with one F on each dimer atom", "what_changes": "the number of H", "about": "These values are gathered from the members' own records, and the series may have further members that aren't given here. A pair of members is compared in the methods that have both. The methods disagree on it if two put it in opposite orders, each by more than any stated margin, and it's otherwise too close to tell if one is within that margin. Signs are counted likewise. A percentage is null where the mean size is within the margin. Agreement between methods doesn't show that they're right.", "quantities": [{"quantity": "adsorption energy, in eV", "methods_and_checks": ["Plane-wave PAW DFT, with one adsorbate in a periodic slab's cell. A learned potential proposed the poses, r²SCAN+rVV10 relaxed the best, and the other functionals took its lowest structure, which they relaxed again on metals and left as it was elsewhere, so another form may be lower in them. Each value is for the lowest structure found in which the adsorbate stays whole, counted from the clean slab and the free adsorbate, and is negative for binding. A member that reacted in every start, or in effect in its lowest structure, is missing. Reactions weren't searched for and no barrier was calculated, so a member with no remark on a lower product may be only metastable too. Members can also differ in their cell, as each one's coverage shows, and unlike surfaces in their slab's thickness and in how fully they're ended."], "members": [{"member": "N", "note": "0.8 per nm²; N bonded to the surface's Si at 1.65 Å, with 1 Si–Si bond of the slab opened, reaching below the outermost atoms; its class is unchecked against measurements; its own record has a doubt", "r²SCAN+rVV10": -5.34, "rev-vdW-DF2": -5.57, "RPBE-D3": -5.26, "HSE06-D3": -5.13}, {"member": "NH2", "note": "0.8 per nm²; N bonded to the surface's Si at 1.70 Å, with 1 Si–Si and 1 Si–F bonds of the slab opened; the search also met a lower product of a reaction, at -2.93 eV in r²SCAN+rVV10; that product may have a partly filled band, so its energy may depend more than usual on the coverage; its class is unchecked against measurements; its own record has a doubt", "r²SCAN+rVV10": -2.46, "rev-vdW-DF2": -2.5, "RPBE-D3": -2.26, "HSE06-D3": -2.45, "ωB97M-V": -2.51}, {"member": "NH3", "note": "0.8 per nm²; no bond to the surface; its class is unchecked against measurements", "r²SCAN+rVV10": -0.6, "rev-vdW-DF2": -0.52, "RPBE-D3": -0.47, "HSE06-D3": -0.53, "ωB97M-V": -0.61}], "agreement": {"margin": 0.05, "all methods": {"on_each_member's_sign": {"agree": 3, "disagree": 0}, "on_each_pair's_order": {"agree": 3, "disagree": 0}}, "rev-vdW-DF2 against r²SCAN+rVV10": {"on_each_member's_sign": {"agree": 3, "disagree": 0}, "on_each_pair's_order": {"agree": 3, "disagree": 0}, "mean_difference": -0.0633, "mean_absolute_difference_as_percent_of_the_mean_size": 4.2, "mean_absolute_difference_in_changes_between_members_as_percent_of_their_mean_size": 6.5}, "RPBE-D3 against r²SCAN+rVV10": {"on_each_member's_sign": {"agree": 3, "disagree": 0}, "on_each_pair's_order": {"agree": 3, "disagree": 0}, "mean_difference": 0.137, "mean_absolute_difference_as_percent_of_the_mean_size": 4.9, "mean_absolute_difference_in_changes_between_members_as_percent_of_their_mean_size": 2.5}, "HSE06-D3 against r²SCAN+rVV10": {"on_each_member's_sign": {"agree": 3, "disagree": 0}, "on_each_pair's_order": {"agree": 3, "disagree": 0}, "mean_difference": 0.0967, "mean_absolute_difference_as_percent_of_the_mean_size": 3.5, "mean_absolute_difference_in_changes_between_members_as_percent_of_their_mean_size": 4.2}, "ωB97M-V against r²SCAN+rVV10": {"on_each_member's_sign": {"agree": 2, "disagree": 0}, "on_each_pair's_order": {"agree": 1, "disagree": 0}, "mean_difference": -0.03, "mean_absolute_difference_as_percent_of_the_mean_size": 2.0, "mean_absolute_difference_in_changes_between_members_as_percent_of_their_mean_size": 2.2}}}]}